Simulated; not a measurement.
{"material": "P-4m2 InGaAs₂(100) [zincblende (110)] on P4mm BaTiO₃(100)", "family": "junctions of semiconductors and insulators", "design": {"substrate": "BaTiO3", "film": "InGaAs2", "fit": 1}, "method": "One abrupt interface between two stoichiometric slabs in vacuum, at 0 K, with the film strained to the substrate. Indices are on the axes of each space group's standard setting. Each crystal was relaxed beforehand in r²SCAN+rVV10 in VASP. The learned potential PET-MAD ranked its faces and endings, and with D3 chose the arrangement, and but for magnetic metals and some other magnets set the film's thinning and inner displacements and each slab's far face, which DFT holds as they are. r²SCAN+rVV10 in our DFT code (PAW, 480 eV, dipole correction) relaxed up to 6 Å on each side of the interface, and the same atoms of each slab alone, for up to three pairs of endings. The values are those of the pair with the highest work of separation less the cost of its two cuts, which is the potential's less what the bare slabs gain in DFT. Band edges are those of the unstrained bulk crystals in HSE06, plus any spin–orbit shift from r²SCAN in VASP, lined up by the atoms' potentials in each slab's middle, and followed to the interface along any field there.", "check_against_measurements": {"summary": "The valence offsets were compared with published measurements on 103 pairs, whatever face was measured, and the conduction offsets on 40, many of them derived from measured gaps. They were 0.91 and 0.93 eV off (root mean square). Half of the valence offsets were within 0.38 eV, but 19 missed by over 1 eV, and the worst by 3.9 eV. Sorted afterwards, those with a face that is said to be made neutral by a partly filled plane, or with a warning of a field, did no better than predicting no change, and those with a gap of over 6 eV were about 1.2 eV off. The work and the dipole are unchecked. About a fifth of the library was added after this comparison: most of its magnets, ordered alloys and semimetals, every crystal of over 24 atoms, and those with Pr, Nd or a noble gas.", "properties": {"valence offset": {"bar": "missed, with a mean error in a change of 0.92 eV, against a bar of 0.35 and 1.76 for predicting no change", "least_change_taken_as_resolved": "0.95 eV"}, "conduction offset": {"bar": "missed, with a mean error in a change of 0.70 eV, against a bar of 0.35 and 1.42 for predicting no change", "least_change_taken_as_resolved": "0.95 eV"}}}, "warnings": ["Under this face, InGaAs₂'s ordered cell has planes with unlike shares of In and Ga, where a random alloy's are alike. So its bare levels and the values belong to this ordering and ending, and needn't be the alloy's.", "InGaAs₂ is a small ordered cell, which stands for a crystal whose mixed atoms are usually disordered. Its gap and band edges may differ from a random one's by a few tenths of an eV.", "Nothing tests how far the two crystals would react in time, or whether this interface could be grown. Other faces, endings or oxygen contents can give very different values."], "substrate": {"formula": "BaTiO3", "space_group": "P4mm", "lattice_lengths_A": [3.976, 3.976, 4.038], "face": "(100)", "cells_in_the_ending": 1, "outer_planes_before_relaxing": "TiO₂, BaO at 2.0 Å", "on_the_relaxed_bare_face": "each element's outermost atom lies at a depth of 0.0 Å for O, 0.1 Å for Ti and 1.9 Å for Ba", "hse06_gap_eV": 3.28, "r2scan_rvv10_gap_without_spin_orbit_coupling_eV": 2.21, "spin_orbit_coupling_included": true, "bare_ionisation_energy_eV": 7.45, "bare_electron_affinity_eV": 4.17}, "film": {"formula": "InGaAs2", "space_group": "P-4m2", "lattice_lengths_A": [4.129, 4.129, 5.929], "face": "(100)", "cells_in_the_ending": 1, "outer_planes_before_relaxing": "InAs, GaAs at 2.1 Å", "on_the_relaxed_bare_face": "each element's outermost atom lies at a depth of 0.0 Å for As, 0.7 Å for In and 2.2 Å for Ga", "note": "The lattice lengths are the unstrained crystal's, and the bare levels the strained film's.", "hse06_gap_eV": 0.56, "r2scan_rvv10_gap_without_spin_orbit_coupling_eV": 0.33, "spin_orbit_coupling_included": true, "bare_ionisation_energy_eV": 4.93, "bare_electron_affinity_eV": 4.37}, "fit": "2 cells of InGaAs₂(100) on 3 of BaTiO₃(100), with [010] along [001], in 48.2 Å² and 123 atoms; the film is strained by +0.6% and −2.2% in the plane and +0.4% along its normal", "values": {"valence_offset_eV": 2.56, "conduction_offset_eV": -0.17, "work_of_separation_J_per_m2": 0.7, "shortest_distance_across_A": 2.25, "interface_dipole_eV": 0.04, "alignment": "straddling (type I), with the lower conduction edge in InGaAs₂ and the higher valence edge in InGaAs₂"}, "standard_errors": {}, "definitions": {"valence_offset_eV": "The film's valence edge less the substrate's.", "conduction_offset_eV": "The film's conduction edge less the substrate's.", "work_of_separation_J_per_m2": "The energy to part the interface into two relaxed slabs, with the film still strained.", "shortest_distance_across_A": "The shortest distance between an atom of the substrate and one of the film.", "interface_dipole_eV": "How far joining raises the film's levels against the substrate's, from where a common vacuum level puts them."}, "search": ["the learned potential PET-MAD, with D3's dispersion, relaxed 64 placings of 4 pairs of endings, and has a work of separation of 0.71 J/m² for this one", "BaTiO₃ ends, before relaxing and in one cell of its face, in TiO₂, BaO at 2.0 Å", "InGaAs₂ ends, before relaxing and in one cell of its face, in InAs, GaAs at 2.1 Å", "InGaAs₂'s indices are on its ordered cell's axes, and its (100) is the (110) face of its parent zincblende"], "other_endings": ["in the same DFT with InGaAs₂ ending in GaAs, InAs at 2.1 Å, which ranks 0.10 J/m² behind: valence offset +2.57 eV, conduction offset −0.16 eV, dipole +0.28 eV and work of separation 0.60 J/m², with a bare ionisation energy of 5.16 eV for InGaAs₂ and Ga–O nearest across (its joined cell's furthest atom, of Ga, moved 0.67 Å)", "in the same DFT with BaTiO₃ ending in BaO, TiO₂ at 2.0 Å and InGaAs₂ ending in GaAs, InAs at 2.1 Å, which ranks 0.40 J/m² behind: valence offset −0.67 eV, conduction offset −3.39 eV, dipole +0.67 eV and work of separation 0.29 J/m², with a bare ionisation energy of 3.83 eV for BaTiO₃, a bare ionisation energy of 5.16 eV for InGaAs₂ and As–Ba nearest across (its joined cell's furthest atom, of Ga, moved 0.62 Å; less sure, for a field in a slab and charge in r²SCAN's own bands)"], "bonding": "shortest distance across 2.25 Å (In–O, the film's atom first); contacts within 1.17 times their covalent radii and 0.7 Å of both atoms' shortest: In–O 2.1 per nm² at 2.25 Å, As–Ti 4.2 per nm² at 2.63–2.85 Å", "structure": {"cell_A": [[0.0, 4.038, 0.0], [-11.928, 0.0, 0.0], [0.0, 0.0, 57.6]], "symbols": "Ba O Ti O O Ba O Ti O O Ba O Ti O O Ba O Ti O O Ba O Ti O O Ba O Ti O O Ba O Ti O O Ba O Ti O O Ba O Ti O O Ba O Ti O O Ba O Ti O O Ba O Ti O O Ba O Ti O O Ba O Ti O O Ba O Ti O O Ga As In As Ga As In As Ga As In As Ga As In As Ga As In As Ga As In As Ga As In As Ga As In As Ga As In As Ga As In As Ga As In As Ga As In As", "substrate_atoms": 75, "positions_from_the_learned_potential_A": [[-7.94, 0.02, 7.15], [-5.97, 1.97, 7.1], [-5.95, 2.07, 8.99], [-5.97, 3.97, 9.0], [-7.96, 1.98, 9.01], [-7.95, 0.01, 11.05], [-5.97, 1.97, 11.04], [-5.96, 2.09, 13.01], [-5.96, 3.95, 13.01], [-7.95, 1.97, 13.01], [-7.95, 0.01, 15.0], [-5.96, 1.97, 15.0], [-5.96, 2.09, 16.99], [-5.96, 3.95, 16.99], [-7.95, 1.97, 16.99], [-7.95, 0.01, 18.98], [-5.96, 1.97, 18.98], [-6.02, 2.1, 20.89], [-5.94, 3.94, 20.97], [-7.88, 1.97, 20.98], [-8.02, 4.03, 22.97], [-5.9, 1.99, 22.97], [-6.02, 2.01, 24.78], [-5.99, 3.98, 25.26], [-7.81, 1.97, 24.78], [-3.97, 0.02, 7.15], [-2.0, 1.97, 7.1], [-1.97, 2.07, 8.99], [-1.99, 3.97, 9.0], [-3.98, 1.98, 9.01], [-3.97, 0.01, 11.05], [-1.99, 1.97, 11.04], [-1.99, 2.09, 13.01], [-1.99, 3.95, 13.01], [-3.98, 1.97, 13.01], [-3.98, 0.01, 15.0], [-1.99, 1.97, 15.0], [-1.99, 2.09, 16.99], [-1.99, 3.95, 16.99], [-3.98, 1.97, 16.99], [-3.98, 0.01, 18.98], [-1.99, 1.97, 18.98], [-2.04, 2.1, 20.96], [-1.98, 3.94, 20.97], [-3.94, 1.97, 20.96], [-3.96, 0.01, 22.95], [-1.95, 1.96, 22.94], [-2.14, 2.13, 24.89], [-1.99, 3.91, 24.89], [-3.97, 1.98, 24.85], [-11.92, 0.02, 7.15], [-9.95, 1.97, 7.1], [-9.92, 2.07, 8.99], [-9.94, 3.97, 9.0], [-0.01, 1.98, 9.01], [-11.92, 0.01, 11.05], [-9.94, 1.97, 11.04], [-9.94, 2.09, 13.01], [-9.94, 3.95, 13.01], [0.0, 1.97, 13.01], [0.0, 0.01, 15.0], [-9.94, 1.97, 15.0], [-9.94, 2.09, 16.99], [-9.94, 3.95, 16.99], [0.0, 1.97, 16.99], [0.0, 0.01, 18.98], [-9.94, 1.97, 18.98], [-10.03, 2.09, 20.98], [-9.92, 3.94, 20.97], [-11.89, 1.97, 20.96], [-0.02, 0.02, 23.06], [-9.95, 1.97, 22.95], [-10.02, 2.12, 24.94], [-9.89, 3.91, 24.95], [-11.82, 1.96, 25.07], [-4.05, 1.95, 49.71], [-5.16, 3.97, 50.5], [-6.6, 3.96, 48.26], [-2.28, 1.94, 48.05], [-3.67, 1.94, 46.01], [-5.08, 3.96, 46.08], [-6.63, 3.96, 43.97], [-2.3, 1.94, 43.97], [-3.65, 1.93, 41.9], [-5.04, 3.94, 41.9], [-6.63, 3.96, 39.83], [-2.3, 1.94, 39.83], [-3.65, 1.93, 37.76], [-5.04, 3.94, 37.76], [-6.63, 3.96, 35.69], [-2.3, 1.94, 35.69], [-3.65, 1.93, 33.61], [-5.04, 3.94, 33.61], [-6.54, 3.95, 31.47], [-2.37, 1.93, 31.51], [-3.75, 1.92, 29.42], [-5.14, 3.95, 29.24], [-6.99, 3.97, 27.27], [-2.2, 1.88, 27.52], [-10.01, 1.95, 49.71], [-11.13, 3.97, 50.5], [-0.63, 3.96, 48.26], [-8.25, 1.94, 48.05], [-9.64, 1.94, 46.01], [-11.04, 3.96, 46.08], [-0.67, 3.96, 43.97], [-8.26, 1.94, 43.97], [-9.62, 1.93, 41.9], [-11.01, 3.94, 41.9], [-0.67, 3.96, 39.83], [-8.26, 1.94, 39.83], [-9.62, 1.93, 37.76], [-11.01, 3.94, 37.76], [-0.67, 3.96, 35.69], [-8.26, 1.94, 35.69], [-9.62, 1.93, 33.61], [-11.01, 3.94, 33.61], [-0.72, 3.95, 31.57], [-8.16, 1.93, 31.64], [-9.48, 1.93, 29.62], [-10.85, 3.95, 29.65], [-0.71, 3.91, 27.83], [-8.6, 1.94, 27.39]], "relaxed_positions_A": [[-7.94, 0.02, 7.15], [-5.97, 1.97, 7.1], [-5.95, 2.07, 8.99], [-5.97, 3.97, 9.0], [-7.96, 1.98, 9.01], [-7.95, 0.01, 11.05], [-5.97, 1.97, 11.04], [-5.96, 2.09, 13.01], [-5.96, 3.95, 13.01], [-7.95, 1.97, 13.01], [-7.95, 0.01, 15.0], [-5.96, 1.97, 15.0], [-5.96, 2.09, 16.99], [-5.96, 3.95, 16.99], [-7.95, 1.97, 16.99], [-7.95, 0.01, 18.98], [-5.96, 1.97, 18.98], [-6.01, 2.1, 20.91], [-5.95, 3.95, 20.97], [-7.89, 1.97, 20.97], [-8.02, 4.03, 22.97], [-5.9, 1.99, 22.97], [-6.03, 2.03, 24.79], [-6.01, 3.98, 25.25], [-7.82, 1.97, 24.75], [-3.97, 0.02, 7.15], [-2.0, 1.97, 7.1], [-1.97, 2.07, 8.99], [-1.99, 3.97, 9.0], [-3.98, 1.98, 9.01], [-3.97, 0.01, 11.05], [-1.99, 1.97, 11.04], [-1.99, 2.09, 13.01], [-1.99, 3.95, 13.01], [-3.98, 1.97, 13.01], [-3.98, 0.01, 15.0], [-1.99, 1.97, 15.0], [-1.99, 2.09, 16.99], [-1.99, 3.95, 16.99], [-3.98, 1.97, 16.99], [-3.98, 0.01, 18.98], [-1.99, 1.97, 18.98], [-2.03, 2.1, 20.97], [-1.98, 3.94, 20.97], [-3.95, 1.97, 20.96], [-3.96, 0.01, 22.96], [-1.96, 1.95, 22.94], [-2.16, 2.13, 24.91], [-2.01, 3.91, 24.89], [-3.99, 1.99, 24.85], [-11.92, 0.02, 7.15], [-9.95, 1.97, 7.1], [-9.92, 2.07, 8.99], [-9.94, 3.97, 9.0], [-0.01, 1.98, 9.01], [-11.92, 0.01, 11.05], [-9.94, 1.97, 11.04], [-9.94, 2.09, 13.01], [-9.94, 3.95, 13.01], [0.0, 1.97, 13.01], [0.0, 0.01, 15.0], [-9.94, 1.97, 15.0], [-9.94, 2.09, 16.99], [-9.94, 3.95, 16.99], [0.0, 1.97, 16.99], [0.0, 0.01, 18.98], [-9.94, 1.97, 18.98], [-10.02, 2.09, 20.98], [-9.93, 3.94, 20.97], [-11.9, 1.97, 20.96], [-0.03, 0.02, 23.07], [-9.95, 1.97, 22.95], [-10.02, 2.12, 24.94], [-9.89, 3.91, 24.94], [-11.83, 1.96, 25.07], [-4.04, 1.94, 49.72], [-5.15, 3.96, 50.51], [-6.59, 3.96, 48.27], [-2.27, 1.94, 48.06], [-3.66, 1.94, 46.02], [-5.07, 3.96, 46.09], [-6.62, 3.96, 43.98], [-2.29, 1.94, 43.98], [-3.64, 1.92, 41.91], [-5.03, 3.94, 41.91], [-6.62, 3.96, 39.84], [-2.29, 1.94, 39.84], [-3.64, 1.92, 37.77], [-5.03, 3.94, 37.77], [-6.62, 3.96, 35.7], [-2.29, 1.94, 35.7], [-3.64, 1.92, 33.63], [-5.03, 3.94, 33.62], [-6.52, 3.94, 31.48], [-2.36, 1.93, 31.53], [-3.71, 1.92, 29.43], [-5.11, 3.94, 29.24], [-6.97, 3.97, 27.29], [-2.17, 1.85, 27.53], [-10.0, 1.94, 49.72], [-11.12, 3.96, 50.51], [-0.62, 3.96, 48.27], [-8.23, 1.94, 48.06], [-9.63, 1.94, 46.02], [-11.03, 3.96, 46.09], [-0.65, 3.96, 43.98], [-8.25, 1.94, 43.98], [-9.6, 1.92, 41.91], [-11.0, 3.94, 41.91], [-0.65, 3.96, 39.84], [-8.25, 1.94, 39.84], [-9.6, 1.92, 37.77], [-11.0, 3.94, 37.77], [-0.65, 3.96, 35.7], [-8.25, 1.94, 35.7], [-9.6, 1.92, 33.63], [-11.0, 3.94, 33.62], [-0.7, 3.95, 31.57], [-8.14, 1.92, 31.65], [-9.47, 1.93, 29.63], [-10.84, 3.95, 29.65], [-0.66, 3.87, 27.79], [-8.58, 1.95, 27.39]], "largest_force_eV_per_A": 0.019}, "run_times": ["structure search with the learned potential PET-MAD and D3 (123 atoms): 320 s on 16 vCPUs (AMD EPYC).", "r²SCAN+rVV10 potentials and edges of a bulk crystal in our DFT code, 2 runs (4 to 5 atoms): 6 to 7 s each on 16 vCPUs (AMD EPYC, Intel Xeon).", "HSE06 band edges of a bulk crystal in our DFT code, 2 runs (4 to 5 atoms): 7 to 14 s each on 16 vCPUs (AMD EPYC, Intel Xeon).", "r²SCAN+rVV10 relaxation of a slab in our DFT code, 7 runs (48 to 123 atoms): 37 to 601 s each on 16 vCPUs (AMD EPYC, Intel Xeon).", "r²SCAN+rVV10 single point of a slab in our DFT code, 7 runs (48 to 123 atoms): 38 to 247 s each on 16 vCPUs (AMD EPYC, Intel Xeon)."]}